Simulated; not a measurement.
{"reaction": "Sc(Me-amd)Cp2 + SiH3N(CH3)2 → Sc(N(CH3)2)Cp2 + SiH3N(C(CH3)(NCH3))(CH3)", "what": "Exchange of ligands in the gas: Me-amd on Sc changes places with N(CH3)2 on the Si of SiH3N(CH3)2.", "abbreviations": {"Me-amd": "N,N'-dimethylacetamidinate, C4H9N2", "Cp": "cyclopentadienyl, C5H5"}, "about": "One reaction of two uncharged molecules in the gas. The first is a precursor for atomic layer or chemical vapour deposition, a fragment of one or the product of its earlier exchanges, and the other a co-reactant, etchant, by-product or radical that it may meet. Such reactions run where doses overlap, and are only analogues of those on a surface. The reaction was listed by rule, so the same pair may react faster in another way, and its molecules may never have been made. Each is taken as a monomer, though some, such as BH3 and many of Al's, dimerise. Formulas show which atoms are joined, and no multiple bonds.", "method": {"program": "PySCF 2.15.1, in Gaussian basis sets with density fitting. Elements beyond Kr have scalar-relativistic core potentials, and lighter ones no relativity.", "search": "The learned potential OrbMol-v2 searched each molecule's shapes, conformers and spins. It sought the path from random guesses with the bonds half made, and by drawing the free molecules together, and followed each saddle down on both sides. Isomers of one complex are taken to interconvert freely.", "structures": "The lowest few forms of each molecule and the lowest path's saddles were relaxed in ωB97X-D3(BJ), in def2-TZVP with def2-SVP on C and H. So were that path's intermediates, and the reactants' complex and the deepest one where the potential binds them by over 34 kJ/mol, in one whole spin. That functional also gave the harmonic vibrations (by finite differences), the dipoles, the Mayer bond orders and the Hirshfeld charges, whose free atoms are spherical, spin-restricted Hartree–Fock ones.", "energies": "Single points on those structures in def2-TZVPD, with no counterpoise correction. ωB97M-V is the main method, and each molecule has the spin that is lowest in it. Open shells are unrestricted, and so is a singlet saddle, pair's complex or molecule with a partly filled d shell, where ωB97X-D3(BJ) finds that lower. Those states were tested for stability only in that functional, from which the others start. The d⁰ molecules of Cr, Ru and Os were tested too, unless a doubt says otherwise, but are taken as open shells only where all four functionals prefer that by 8 kJ/mol or more, since exact exchange favours it. Other singlet molecules are restricted and untested. r²SCAN has no exact exchange, and usually puts barriers too low. Spin–orbit coupling is left out, but for the levels of free O, OH and halogen atoms, which are from separate first-order PBE0 runs in our DFT code.", "thermal_terms": "Ideal gases at 1 bar, of rigid rotors with unscaled harmonic vibrations, each in one conformer. The entropy of modes under about 100 cm⁻¹ is damped by Grimme's formula. All the methods share these terms.", "rates": "Transition-state theory from the free reactants over each saddle, with Eckart's tunnelling. That is in series with their meeting, as hard spheres 5 Å across, and with the products' parting, by detailed balance with such a meeting (or for a single product, with its falling apart at kT/h). They're forward rates, in the limit of high pressure, with any complex in a steady state. An error of 10 kJ/mol changes one eightfold at 300 °C. The shared entropies' error can be tenfold too, and isn't in the spread."}, "known_errors": ["Against measurements on small molecules, ωB97M-V missed three of our five marks. Its reaction enthalpies are off by 7 kJ/mol on average (8%) in 27 cases with no transition metal, which passed, and by 20 (24%) in 14 with one, which missed. Its 16 rates of abstraction are off threefold on average, which passed. Its 12 other rates are off twentyfold, and their changes between like cases by 106%, which missed. The worst are its only two of transition metals: Ti(NMe2)4 with NH3 is ten million times too slow, for no known reason, and Fe(CO)4 with H2, which changes spin, 20,000 times too fast. Its 20 activation energies are off by 7 kJ/mol (42%), which missed. In that order CCSD(T), which lacks that Ti case, is off by 6%, 16%, elevenfold, eightfold and 21%. Four more cases have no calculated rate. Nearly all the rates are of silanes and germanes, and none is of Mo, W, Ru, Rh or Ir, nor of an exchange between centres, a silylation, an addition to an oxo or a transfer of O.", "In 47 random cases with a rate, most of them small, a separate search from other random starts gave one over ten times higher in 1 (2%), by 300,000 times, and over ten times lower in 2.", "DFT refines only the potential's lowest saddle for a stage, unless that fails. "], "molecules": {"Sc(Me-amd)Cp2": {"spin": "singlet", "reacting_bonds": ["Sc–N 2.18 Å, order 0.58; summed over that group's 2 donor atoms, 1.16"], "charges_e": ["Sc +0.42"], "dipole_D": 2.59, "symmetry_number": 1}, "SiH3N(CH3)2": {"spin": "singlet", "reacting_bonds": ["Si–N 1.72 Å, order 1.11"], "charges_e": ["Si +0.34"], "dipole_D": 1.06, "symmetry_number": 1}, "Sc(N(CH3)2)Cp2": {"spin": "singlet", "reacting_bonds": ["Sc–N 2.03 Å, order 0.92"], "charges_e": ["Sc +0.46"], "dipole_D": 0.5, "symmetry_number": 2}, "SiH3N(C(CH3)(NCH3))(CH3)": {"spin": "singlet", "reacting_bonds": ["Si–N 1.76 Å, order 0.94; summed over that group's 2 donor atoms, 1.14"], "charges_e": ["Si +0.32"], "dipole_D": 3.19, "symmetry_number": 1}}, "reaction_enthalpy_at_298_K_kJ_mol": {"ωB97M-V": 112.1, "PW6B95-D3(BJ)": 106.8, "PBE0-D3(BJ)": 110.2, "r²SCAN-D4": 109.1, "range": "5.3 kJ/mol, 5% of their mean size", "signs": "agree"}, "of_which_zero_point_kJ_mol": 4.3, "ωB97M-V_reaction_free_energy_at_1_bar_kJ_mol": {"100 °C": 120.1, "200 °C": 121.5, "300 °C": 122.8, "400 °C": 124.0}, "paths": [{"whole_spin": "singlet", "tries": 324, "path": "The lowest found. A lower one may exist.", "stages": [{"saddle_between": "the reactants' complex and an intermediate with both the old and the new bonds, by descents in DFT", "imaginary_mode_cm-1": "59i", "enthalpy_over_the_free_reactants_at_298_K_kJ_mol": {"ωB97M-V": 30.6, "PW6B95-D3(BJ)": 23.5, "PBE0-D3(BJ)": 43.1, "r²SCAN-D4": 41.8, "range": "19.6 kJ/mol, 56% of their mean size", "signs": "agree"}, "of_which_zero_point_kJ_mol": 17.0, "entropy_at_298_K_J_mol_K": -255.6, "parting": ["Sc–N 2.19 Å, order 0.61; summed over that group's 2 donor atoms, 0.90", "Si–N 1.80 Å, order 0.85"], "forming": ["Sc–N 2.51 Å, order 0.25", "Si–N 2.90 Å, order 0.05"], "charge_on_the_first_reactants_atoms_e": -0.12, "structure_Å": "Sc 0.00 0.00 0.00; C -3.20 0.57 -2.31; H -3.84 1.43 -2.02; H -3.88 -0.25 -2.63; H -2.66 0.87 -3.21; N -2.28 0.17 -1.25; C -2.82 -0.04 -0.06; C -4.32 0.02 0.18; H -4.65 1.06 0.28; H -4.60 -0.52 1.09; H -4.86 -0.43 -0.66; N -1.97 -0.26 0.93; C -2.40 -0.34 2.30; H -1.55 -0.10 2.96; H -3.20 0.39 2.55; H -2.76 -1.34 2.58; C 1.64 -1.20 1.56; H 2.20 -0.60 2.28; C 2.04 -1.46 0.23; H 2.96 -1.14 -0.24; C 1.04 -2.29 -0.35; H 1.08 -2.75 -1.34; C 0.02 -2.49 0.60; H -0.90 -3.05 0.45; C 0.40 -1.81 1.78; H -0.17 -1.78 2.71; C 1.65 1.72 0.80; H 2.66 1.40 1.04; C 0.54 1.74 1.69; H 0.56 1.44 2.74; C -0.58 2.24 0.98; H -1.58 2.37 1.39; C -0.18 2.49 -0.35; H -0.83 2.87 -1.14; C 1.20 2.17 -0.46; H 1.83 2.28 -1.34; C 1.86 -0.47 -2.83; H 2.52 0.29 -2.37; H 2.18 -1.46 -2.47; H 2.00 -0.45 -3.92; N 0.46 -0.19 -2.46; C 0.07 1.04 -3.20; H -0.01 0.85 -4.28; H -0.88 1.41 -2.82; H 0.83 1.81 -3.05; Si -0.64 -1.53 -2.93; H -1.30 -2.29 -1.86; H 0.23 -2.49 -3.67; H -1.64 -1.02 -3.90"}, {"saddle_between": "an intermediate with both the old and the new bonds and the products' complex, by descents on the potential, whose saddle is like this one", "imaginary_mode_cm-1": "83i", "enthalpy_over_the_free_reactants_at_298_K_kJ_mol": {"ωB97M-V": 59.0, "PW6B95-D3(BJ)": 50.0, "PBE0-D3(BJ)": 69.0, "r²SCAN-D4": 65.2, "range": "19.0 kJ/mol, 31% of their mean size", "signs": "agree"}, "of_which_zero_point_kJ_mol": 12.1, "entropy_at_298_K_J_mol_K": -243.5, "parting": ["Sc–N 2.48 Å, order 0.27", "Si–N 3.28 Å, order 0.00"], "forming": ["Sc–N 2.07 Å, order 0.82", "Si–N 1.78 Å, order 0.91; summed over that group's 2 donor atoms, 0.98"], "charge_on_the_first_reactants_atoms_e": 0.14, "structure_Å": "Sc 0.00 0.00 0.00; C -3.23 -0.76 -0.26; H -3.17 -1.82 -0.01; H -2.88 -0.65 -1.30; H -4.29 -0.47 -0.22; N -2.39 -0.02 0.67; C -2.79 1.13 1.13; C -3.87 1.99 0.52; H -3.48 3.00 0.36; H -4.74 2.07 1.20; H -4.21 1.60 -0.45; N -2.20 1.57 2.28; C -2.39 2.93 2.75; H -2.03 3.67 2.02; H -1.81 3.07 3.67; H -3.45 3.15 2.99; C -1.21 1.36 -1.84; H -2.29 1.29 -1.99; C -0.54 2.29 -1.00; H -1.02 3.06 -0.39; C 0.85 2.08 -1.14; H 1.63 2.63 -0.62; C 1.04 1.01 -2.03; H 2.01 0.60 -2.34; C -0.23 0.57 -2.48; H -0.43 -0.24 -3.18; C -0.54 -2.43 0.46; H -1.46 -2.68 0.99; C 0.70 -2.17 1.08; H 0.88 -2.19 2.15; C 1.64 -1.87 0.06; H 2.69 -1.61 0.20; C 0.97 -1.98 -1.19; H 1.43 -1.82 -2.16; C -0.38 -2.30 -0.94; H -1.15 -2.45 -1.70; C 1.98 0.32 2.50; H 2.89 0.96 2.54; H 2.32 -0.68 2.21; H 1.62 0.25 3.55; N 0.98 0.87 1.61; C 0.84 2.26 1.97; H 0.55 2.38 3.04; H 1.79 2.83 1.85; H 0.07 2.77 1.38; Si -1.71 0.27 3.38; H -2.95 -0.48 3.71; H -1.25 1.00 4.59; H -0.68 -0.69 2.97"}], "lowest_complexes_found": [{"what": "an intermediate with both the old and the new bonds", "enthalpy_over_the_free_reactants_at_298_K_kJ_mol": {"ωB97M-V": 20.0, "PW6B95-D3(BJ)": 14.1, "PBE0-D3(BJ)": 25.6, "r²SCAN-D4": 30.3, "range": "16.2 kJ/mol, 72% of their mean size", "signs": "agree"}, "entropy_at_298_K_J_mol_K": -264.1, "parting": ["Sc–N 2.21 Å, order 0.55", "Si–N 1.86 Å, order 0.76"], "forming": ["Sc–N 2.36 Å, order 0.39", "Si–N 2.03 Å, order 0.55"], "charge_on_the_first_reactants_atoms_e": 0.09}]}], "rates": {"°C": [100, 200, 300, 400], "log10_rate_constant_cm3_per_molecule_and_s": {"ωB97M-V": [-27.3, -25.2, -23.8, -22.8], "PW6B95-D3(BJ)": [-26.2, -24.2, -23.0, -22.1], "PBE0-D3(BJ)": [-28.7, -26.3, -24.8, -23.6], "r²SCAN-D4": [-28.2, -25.9, -24.4, -23.3], "range": [2.5, 2.1, 1.8, 1.5]}, "ωB97M-V_log10_chance_per_collision": [-17.8, -15.7, -14.4, -13.4], "ωB97M-V_limited_at_300_°C_by": "a saddle", "ωB97M-V_tunnelling_factor_at_the_highest_saddle": [1.0, 1.0, 1.0, 1.0]}, "run_times": ["search over shapes, conformers and spins, with the learned potential OrbMol-v2, 2 runs (30 to 36 atoms): 199 to 373 s each on 16 vCPUs (AMD EPYC).", "ωB97X-D3(BJ) relaxations and vibrations, and single points in four functionals, in PySCF, 2 runs (30 to 36 atoms): 4,056 to 10,709 s each on 16 vCPUs (AMD EPYC).", "search over shapes, conformers and spins, with the learned potential OrbMol-v2, 2 runs (13 to 19 atoms): 20 to 140 s each on 4 vCPUs (AMD EPYC).", "ωB97X-D3(BJ) relaxations and vibrations, and single points in four functionals, in PySCF (13 atoms): 245 s on 4 vCPUs (AMD EPYC).", "ωB97X-D3(BJ) relaxations and vibrations, and single points in four functionals, in PySCF (19 atoms): 588 s on 8 vCPUs (AMD EPYC).", "search for a reaction's path, with the learned potential OrbMol-v2 (49 atoms): 7,773 s on 16 vCPUs (AMD EPYC).", "ωB97X-D3(BJ) saddle search and vibrations, and single points in four functionals, in PySCF, 2 runs (49 atoms): 17,443 to 34,655 s each on 32 vCPUs (AMD EPYC).", "ωB97X-D3(BJ) relaxation of a complex, its vibrations, and single points in four functionals, in PySCF (49 atoms): 16,888 s on 32 vCPUs (AMD EPYC).", "search for a reaction's path, with the learned potential OrbMol-v2 (49 atoms): 12,978 s on 32 vCPUs (AMD EPYC)."]}